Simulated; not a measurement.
{"capacitor": "A film of polar (Pca2₁) Hf₀.₅Zr₀.₅O₂ (001), 8 cation planes thick, at the polar bulk's lattice, between Ti-ended TiN(111) electrodes, polarised upwards, with one O vacancy between cation planes 4 and 5, on a site that is threefold in the bulk", "model": "It's a periodic stack at 0 K, which starts as one domain with abrupt, coherent interfaces, though the search may move their outermost anions. One slab of the electrode joins the film's top to the next image's bottom, which shorts the capacitor. The cell's area is 79.2 Å², each plane has 6 of the film's cations, and the electrodes are strained onto it. The alloy is one ordered arrangement, with the same composition in every layer, so its gap can differ from a random alloy's. Unless a change is named, the film starts stoichiometric, with each face ending in half of a plane of O, one for each outermost cation. Polarisation is counted from the cubic fluorite's, with every O kept between its two planes of cations.", "method": "Plane-wave PAW DFT in VASP 6.6.1 at 520 eV, with 2 irreducible k-points, Gaussian smearing of 0.15 eV and no spin. For each face the learned potential PET-MAD proposed structures, from a basin-hopping search of the registry and the outermost atoms' places, at one orientation of the electrode. Where it found several low ones, they were ranked by three DFT steps each, in a film of 6 cation planes whose middle was held as in the bulk. The whole stack's atoms and its third cell vector were then relaxed in r²SCAN+rVV10, with PET-MAD proposing the steps. Every other method is a single point on that structure. In that relaxed stack PET-MAD tried 6 anions to take. After three DFT steps its best starts had 0.43 eV (where the defect left its sort of site), 0.00 eV (from the unrelaxed site), 0.48 eV and 0.52 eV over the one that was relaxed in r²SCAN+rVV10, as a neutral cell. The defect repeats every 79 Å² (1.3×10¹⁴ cm⁻²), with its nearest image 5.2 Å away. A defect can trade electrons with the electrodes, and a charged one is then a sheet of charge, which can cost more than a dilute one would. The O goes to O₂ at 0 K, with no zero-point energy or correction of the molecule's binding. Where atoms took each other's sites, the defect is given where it ended. The emptied site is carried with the cation planes beside it. The bands' shifts are those of the electrostatic potential at the cations. A barrier is the distance from the Fermi level to the film's band edge, extrapolated to its outermost cations along the straight line of the electrostatic potential at its middle's atoms, whose slope is the field. In a polar (001) fluorite that line is fitted with a tail from each face, which falls to 31% a plane, so its field is the one that the middle would have without the faces' distortions. r²SCAN+rVV10's edges are those of a crystal that repeats the film's middle, on a Γ-centred mesh and without spin–orbit coupling. A layer's offset is null where it lacks a fifth or more of the bulk's anions.", "known_errors": "These energies have no measured values to be checked against. Faces of nearly the same energy can have very different barriers, and the search can miss a lower one. Between HfO₂, Hf₀.₅Zr₀.₅O₂ and ZrO₂ on one electrode, beyond the usual shift between those films, 30% of the barriers differed by over 0.25 eV (14% of their mean), and the worst by 2.5 eV, which can reverse the change on switching. So such a difference may come from the face that was found, and not from the film or electrode.", "numerical_checks": "The relaxation took 9 DFT points, and left a largest force of 0.040 eV/Å. A single point with spin ended with moments of up to 0.27 µB, on Ti, and an energy 0.109 eV a cell lower.", "the_film's_bulk": {"lattice": "stress-free", "atoms_in_its_cell": 12, "that_cell's_r²SCAN+rVV10_edges_A": [5.245, 5.035, 5.057], "angles_deg": [90.0, 90.0, 90.0], "gaps_eV": {"r²SCAN+rVV10": 4.59, "PBEsol": 4.03, "LDA": 3.97, "RPBE": 4.14, "TASK": 5.33, "HSE06": 5.75}, "the_polar_phase's_r²SCAN+rVV10_polarisation_across_the_film_uC_per_cm2": 54.7, "its_PBEsol_optical_permittivity": 5.22}, "the_electrodes": {"crystal": "rock-salt TiN", "face": "Ti-ended TiN(111)", "r²SCAN+rVV10_bulk_a_b_c_A": [4.222, 4.222, 4.222], "principal_strains_to_fit_the_film_percent": [1.4, 1.2], "atomic_planes": 7, "atoms_in_its_first_plane": {"Ti": 10}}, "energy_to_make_it_eV": {"r²SCAN+rVV10": 6.9, "PBEsol": 6.37, "LDA": 6.88, "RPBE": 5.81, "the_methods_agree_in_sign": "yes", "PBEsol_on_a_finer_k-mesh": 6.37, "r²SCAN+rVV10_with_spin": 6.9}, "without_the_defect": {"outcome": "It stays polar, with 90% of the bulk's polarisation across its middle, though at a face it became distorted.", "r²SCAN+rVV10_barriers_at_the_bottom_and_top_eV": {"for_electrons": [0.93, 0.39], "for_holes": [3.65, 4.19]}, "r²SCAN+rVV10_upward_field_MV_per_cm": -3.1}, "r²SCAN+rVV10_surroundings": {"the_emptied_site": {"height_above_the_bottom_cation_plane_A": 8.3, "its_nearest_atoms_before_A": "Hf 2.04; Hf 2.14; Zr 2.15; O 2.53; O 2.71; O 2.72; O 2.79; O 2.81", "and_after_A": "Hf 2.02; Hf 2.15; Zr 2.16; O 2.46; O 2.68; O 2.73; O 2.76; O 2.81"}, "electrons_that_the_electrode's_own_atoms_gain_at_the_bottom_and_top_by_Bader": [-0.01, 0.0], "cation_planes_from_the_bottom": {"height_A": [0.0, 2.49, 5.03, 7.55, 10.09, 12.62, 15.13, 17.44], "cations'_offset_above_their_layer's_anions_A": [null, 0.25, 0.26, 0.26, 0.26, 0.26, 0.18, null], "that_offset_in_the_bulk_A": [0.29, 0.29, 0.29, 0.29, 0.29, 0.29, 0.29, 0.29], "states_at_the_Fermi_level_per_eV_and_cation": [0.24, 0.014, 0.002, 0.00047, 0.0013, 0.015, 0.061, 0.32], "cations'_mean_Bader_charge_e": [2.19, 2.67, 2.67, 2.53, 2.61, 2.63, 2.54, 1.96], "that_offset_without_the_defect_A": [null, 0.25, 0.26, 0.26, 0.26, 0.26, 0.18, null], "the_defect's_shift_of_the_bands_against_the_Fermi_level_eV": [0.0, 0.0, 0.0, 0.0, 0.02, 0.01, 0.0, 0.0]}}, "r²SCAN+rVV10_structure": {"formula": "O95Hf24Zr24Ti40N30", "cell_A": [[5.245, 0.0, 0.0], [0.005, 15.105, 0.0], [0.905, -7.717, 29.923]], "only_these_atoms_are_printed": "those within 4.5 Å of the defect", "the_emptied_site_x_y_z_A": [4.6, 0.77, 8.3], "atoms_x_y_z_A": "Zr 2.52 2.44 4.99; Hf 5.14 14.86 5.05; O 3.38 0.74 5.75; O 0.76 1.42 5.79; O 1.46 3.79 6.25; O 4.11 3.41 6.25; O 1.46 13.86 6.28; O 4.10 13.47 6.31; Zr 2.84 4.78 7.53; Hf 0.21 2.44 7.54; Zr 2.84 14.87 7.55; Hf 0.24 12.53 7.57; O 1.95 1.43 8.26; O 3.92 3.41 8.76; O 1.27 3.80 8.78; O 1.27 13.89 8.84; O 3.92 13.57 8.85; Hf 5.17 4.79 10.04; Zr 2.56 2.38 10.06; Zr 2.53 12.54 10.11; Hf 5.13 14.85 10.12; O 0.74 1.45 10.75; O 3.42 0.73 10.88; O 4.12 3.44 11.27; O 1.45 13.87 11.38; O 4.09 13.47 11.40"}, "run_times": ["r²SCAN+rVV10 relaxation of the film's bulk crystal in VASP (12 atoms): 974 s on 32 vCPUs (AMD EPYC).", "r²SCAN+rVV10, PBEsol, LDA, RPBE, TASK band edges of the film's bulk crystal in VASP (12 atoms): 110 s on 32 vCPUs (AMD EPYC).", "HSE06 band edges of the film's bulk crystal in VASP (12 atoms): 2,856 s on 32 vCPUs (AMD EPYC).", "r²SCAN+rVV10 Berry phases and PBEsol optical permittivity of the film's bulk crystal in VASP (12 atoms): 1,084 s on 32 vCPUs (AMD EPYC).", "r²SCAN+rVV10 relaxation of an electrode's bulk crystal in VASP (8 atoms): 752 s on 16 vCPUs (AMD EPYC).", "r²SCAN+rVV10 relaxation and single points of a molecule in VASP (2 atoms): 313 s on 16 vCPUs (AMD EPYC).", "search for an interface's structure with the learned potential PET-MAD, 2 runs (142 atoms): 795 to 835 s each on 32 vCPUs (AMD EPYC).", "first relaxation of a capacitor with the learned potential PET-MAD, 8 runs (178 to 214 atoms): 18 to 47 s each on 8 vCPUs (AMD EPYC, Intel Xeon).", "r²SCAN+rVV10 relaxation of a capacitor in VASP, with steps from PET-MAD, 14 runs (178 to 214 atoms): 3,230 to 9,263 s each on 32 vCPUs (AMD EPYC, Intel Xeon).", "search for a defect's site with the learned potential PET-MAD, 2 runs (214 atoms): 102 to 168 s each on 32 vCPUs (Intel Xeon).", "r²SCAN+rVV10 single point of a capacitor in VASP, with Bader charges by critic2, 2 runs (213 to 214 atoms): 1,957 to 2,504 s each on 32 vCPUs (AMD EPYC, Intel Xeon).", "PBEsol, LDA, RPBE single points of a capacitor in VASP, 2 runs (213 to 214 atoms): 2,857 to 3,544 s each on 32 vCPUs (AMD EPYC, Intel Xeon).", "PBEsol single point of a capacitor in VASP, 2 runs (213 to 214 atoms): 2,992 to 3,536 s each on 32 vCPUs (AMD EPYC).", "r²SCAN+rVV10 single point of a capacitor with spin in VASP, 2 runs (213 to 214 atoms): 4,412 to 5,934 s each on 32 vCPUs (AMD EPYC, Intel Xeon).", "TASK single point of a capacitor in VASP (214 atoms): 1,863 s on 32 vCPUs (AMD EPYC).", "r²SCAN+rVV10 band edges and Berry phase of a crystal that repeats the film's middle in VASP (12 atoms): 80 s on 32 vCPUs (AMD EPYC)."]}